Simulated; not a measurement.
{"formula": "FrPd2S3", "space_group": "R-3m", "property": "Bader charges", "method": {"name": "r²SCAN+rVV10, with Bader's analysis of the density", "program": "our DFT code", "known_error": "In our tests on over 100 crystals, our DFT code's and VASP's mean charges of an element differed by 0.01 e in the median, and by about 0.3 e at most, in perchlorates, where our DFT code's match a calculation with all the electrons."}, "notes": ["Sites are numbered by element in the order of the structure's list, and are given only where an element's atoms differ by 0.05 e or more.", "A Bader charge is not an oxidation state: in a salt it's usually smaller, and in an alloy it also counts how the atoms share the space.", "Our own script averages the atoms' charges, and gives any maximum of the density on a bond between two like atoms of a non-metal or metalloid to those atoms.", "The values leave out spin–orbit coupling.", "The remaining notes are on the crystal's structure and ground state.", "Nearly all the compounds of Fr from which the hull is built are copies of like elements' compounds, so a missing competing phase is likelier than usual.", "The gap in r²SCAN+rVV10 is typically 20 to 30% too narrow, by our tests."], "values": {"mean_charges_e": {"Fr": 0.82, "Pd": 0.39, "S": -0.53}, "charges_of_unlike_sites_e": {"Pd1": 0.59, "Pd2": 0.32}, "mean_basin_volumes_Å3": {"Fr": 40.4, "Pd": 17.0, "S": 25.3}}, "structure": {"cell": {"a": 6.993, "c": 21.618}, "sites": [["Fr", "6c", 0, 0, 0.1956], ["Pd", "3a", 0, 0, 0], ["Pd", "9e", 0.5, 0, 0], ["S", "18h", 0.1631, 0.8369, 0.6101]], "relaxed_in": "r²SCAN+rVV10", "starting_structure": "a guess, made by putting other elements into another crystal's structure, with its cell estimated from like compounds, by learned potentials and a fit to DFT's volumes"}, "ground_state": {"method": "r²SCAN+rVV10", "program": "our DFT code", "energy_above_hull_meV_per_atom": 4, "magnetic_order": "none"}, "run_times": {"this_property": ["Our DFT code, r²SCAN+rVV10 single point with Bader charges (12 atoms, 162 k-points): 1.8 min on 4 vCPUs (Intel Xeon)."]}}